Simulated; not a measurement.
{"formula": "KBa4(BO3)3", "space_group": "Ama2", "property": "effective masses", "method": {"name": "r²SCAN without spin–orbit coupling or phonons, as the bare bands' conductivity masses, averaged over each edge's carriers at 300 K", "program": "The DFT code and BoltzTraP2 26.3.1", "known_error": "We have no test on bands as narrow as its holes', whose masses depend strongly on the functional, and whose real carriers often hop as small polarons, while in our tests the electrons' masses of 12 semiconductors were 8% off HSE06's."}, "notes": ["A carrier's mass is the harmonic mean over directions.", "The distance to the next band is the least at one k-point, among the states within 0.1 eV of the edge.", "A density-of-states mass gives the effective density of states at 300 K, and can lie under the conductivity mass where a band isn't parabolic.", "The remaining notes are on the crystal's structure and ground state.", "The gap in r²SCAN is typically 20 to 30% too narrow, by our tests."], "structure": {"cell": {"a": 11.514, "b": 12.566, "c": 7.387}, "sites": [["K", "4b", 0.25, 0.075, -0.0062], ["Ba", "4a", 0, 0, 0.4097], ["Ba", "4b", 0.25, 0.3626, 0.1906], ["Ba", "8c", 0.0324, 0.2839, 0.5602], ["B", "4a", 0, 0, 0.8409], ["B", "4b", 0.25, 0.1275, 0.3762], ["B", "4b", 0.25, 0.3321, 0.7796], ["O", "4a", 0, 0, 0.0278], ["O", "4b", 0.25, 0.0513, 0.5079], ["O", "4b", 0.25, 0.3584, 0.5983], ["O", "8c", 0.0243, 0.4069, 0.2467], ["O", "8c", 0.1464, 0.1669, 0.3011], ["O", "8c", 0.1461, 0.3162, 0.873]], "relaxed_in": "r²SCAN", "starting_structure": "a guess, made by putting other elements into another crystal's structure, and relaxing or resizing it with learned potentials"}, "values": {"electron_mass_mₑ": 0.59, "electron_masses_by_direction_mₑ": {"along a": 0.54, "along b": 0.55, "along c": 0.72}, "electron_density_of_states_mass_mₑ": 0.58, "effective_density_of_conduction_states_at_300_K_per_cm3": 1.1e+19, "conduction_bottom_at": "Γ", "distance_to_the_next_conduction_band_eV": 0.62, "hole_mass_mₑ": 8.7, "hole_masses_by_direction_mₑ": {"along b": 7.3, "along c": 9.1, "along a": 10}, "hole_density_of_states_mass_mₑ": 5.7, "effective_density_of_valence_states_at_300_K_per_cm3": 3.4e+20, "valence_top_at": "Γ", "distance_to_the_next_valence_band_eV": 0.0}, "ground_state": {"method": "r²SCAN", "program": "dft", "energy_above_hull_meV_per_atom": 0, "magnetic_order": "none"}, "run_times": {"this_property": ["r²SCAN single point with band energies, 5 runs (34 atoms, 18 k-points): from 40 s (bands at 26 k-points) to 3.0 min (bands at 320 k-points) on 16 vCPUs, summing to 8.0 min.", "BoltzTraP2, band interpolation and Boltzmann transport (34 atoms, 8 bands, 213 irreducible k-points): 4 s on 4 vCPUs (AMD EPYC).", "Together these used 2.1 vCPU-hours."]}}